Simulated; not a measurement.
{"series": "Local modes of Al_Zr–H_i(-2) across hosts", "what_changes": "the host", "about": "These values are gathered from the members' own records, and the series may have further members that aren't given here. A pair of members is compared in the methods that have both. The methods disagree on it if two put it in opposite orders, each by more than any stated margin, and it's otherwise too close to tell if one is within that margin. Signs are counted likewise. A percentage is null where the mean size is within the margin. Agreement between methods doesn't show that they're right.", "quantities": [{"quantity": "the harmonic wavenumber of the highest local vibrational mode of the defect's light atoms and their neighbours, in cm⁻¹", "methods_and_checks": ["Plane-wave PAW DFT in VASP, by finite displacements, in cells of 64 to 224 sites. Each method relaxes the defect itself, on one fixed lattice. A mode counts as local only outside the host's phonon bands, so a defect with none may still vibrate faster than one whose mode lies in a gap between them. Another method's value is for the mode that is highest in r²SCAN, though it may not be that method's own highest. It's r²SCAN's value times their ratio, which may be from a smaller cell or fewer k-points. A small v is a vacancy. For modes of H, r²SCAN passed a check against 43 measured lines, mostly stretches, in Si, Ge, III–V and II–VI compounds and oxides. Taking the anharmonic fundamental where one is given, it was 3.3% off on average and 12% at worst, and its changes between defects in one host were 15% off, with the right sign in all 61 that were over 3%. Ten of those stretches have only a harmonic value, which was 5% too high on average. With the same anharmonic shifts, HSE06 was about 4% off (mostly too high), PBEsol 6% (mostly too low) and RPBE 3%."], "members": [{"member": "Hf₀.₅Zr₀.₅O₂ in hafnia's polar orthorhombic form, with Hf and Zr in alternate (001) planes", "note": "In r²SCAN it lies 95% above the host's phonon bands. The light atom with the largest share is H (98%), which is nearest to Hf at 1.98 Å and O at 2.13 Å.", "r²SCAN": 1526.0, "HSE06": 1511.0, "PBEsol": 1462.0, "RPBE": 1521.0}, {"member": "monoclinic ZrO₂", "note": "In r²SCAN it lies 84% above the host's phonon bands. The light atom with the largest share is H (98%), which is nearest to Zr at 1.96 Å and O at 2.13 Å.", "r²SCAN": 1486.0, "PBEsol": 1447.0, "RPBE": 1470.0}], "agreement": {"margin": 10.0, "all methods": {"on_each_member's_sign": {"agree": 2, "disagree": 0}, "on_each_pair's_order": {"agree": 1, "disagree": 0}}, "PBEsol against r²SCAN": {"on_each_member's_sign": {"agree": 2, "disagree": 0}, "on_each_pair's_order": {"agree": 1, "disagree": 0}, "mean_difference": -51.5, "mean_absolute_difference_as_percent_of_the_mean_size": 3.4, "mean_absolute_difference_in_changes_between_members_as_percent_of_their_mean_size": 62.5}, "RPBE against r²SCAN": {"on_each_member's_sign": {"agree": 2, "disagree": 0}, "on_each_pair's_order": {"agree": 1, "disagree": 0}, "mean_difference": -10.5, "mean_absolute_difference_as_percent_of_the_mean_size": 0.7, "mean_absolute_difference_in_changes_between_members_as_percent_of_their_mean_size": 27.5}}}]}